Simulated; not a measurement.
{"reaction": "IrCl(CO)3 + SiH3 → Ir(CO)3 + SiH3Cl", "what": "Abstraction in the gas: SiH3 takes Cl from Ir.", "about": "One reaction of two uncharged molecules in the gas. The first is a precursor for atomic layer or chemical vapour deposition, a fragment of one or the product of its earlier exchanges, and the other a co-reactant, etchant, by-product or radical that it may meet. Such reactions run where doses overlap, and are only analogues of those on a surface. The reaction was listed by rule, so the same pair may react faster in another way, and its molecules may never have been made. Each is taken as a monomer, though some, such as BH3 and many of Al's, dimerise. Formulas show which atoms are joined, and no multiple bonds.", "method": {"program": "PySCF 2.15.1, in Gaussian basis sets with density fitting. Elements beyond Kr have scalar-relativistic core potentials, and lighter ones no relativity.", "search": "The learned potential OrbMol-v2 searched each molecule's shapes, conformers and spins. It sought the path from random guesses with the bonds half made, and by drawing the free molecules together, and followed each saddle down on both sides. Isomers of one complex are taken to interconvert freely.", "structures": "The lowest few forms of each molecule and the lowest path's saddles were relaxed in ωB97X-D3(BJ), in def2-TZVP with def2-SVP on C and H. So were that path's intermediates, and the reactants' complex and the deepest one where the potential binds them by over 34 kJ/mol, in one whole spin. That functional also gave the harmonic vibrations (by finite differences), the dipoles, the Mayer bond orders and the Hirshfeld charges, whose free atoms are spherical, spin-restricted Hartree–Fock ones.", "energies": "Single points on those structures in def2-TZVPD, with no counterpoise correction. ωB97M-V is the main method, and each molecule has the spin that is lowest in it. Open shells are unrestricted, and so is a singlet saddle, pair's complex or molecule with a partly filled d shell, where ωB97X-D3(BJ) finds that lower. Those states were tested for stability only in that functional, from which the others start. The d⁰ molecules of Cr, Ru and Os were tested too, unless a doubt says otherwise, but are taken as open shells only where all four functionals prefer that by 8 kJ/mol or more, since exact exchange favours it. Other singlet molecules are restricted and untested. r²SCAN has no exact exchange, and usually puts barriers too low. Spin–orbit coupling is left out, but for the levels of free O, OH and halogen atoms, which are from separate first-order PBE0 runs in our DFT code.", "CCSD(T)": "On restricted Hartree–Fock orbitals with a frozen core, in def2-TZVPP, plus MP2's change on going to def2-QZVPP. It isn't extrapolated to a complete basis. Transition metals' outer s and p shells, and the d shells of Ga to Br and In to I, are correlated in these valence bases with no counterpoise correction, which overbinds their saddles and complexes (by up to 26 kJ/mol, or 39%, in a few tests in MP2).", "thermal_terms": "Ideal gases at 1 bar, of rigid rotors with unscaled harmonic vibrations, each in one conformer. The entropy of modes under about 100 cm⁻¹ is damped by Grimme's formula. All the methods share these terms.", "rates": "Transition-state theory from the free reactants over each saddle, with Eckart's tunnelling. That is in series with their meeting, as hard spheres 5 Å across, and with the products' parting, by detailed balance with such a meeting (or for a single product, with its falling apart at kT/h). They're forward rates, in the limit of high pressure, with any complex in a steady state. An error of 10 kJ/mol changes one eightfold at 300 °C. The shared entropies' error can be tenfold too, and isn't in the spread."}, "known_errors": ["Against measurements on small molecules, ωB97M-V missed three of our five marks. Its reaction enthalpies are off by 7 kJ/mol on average (8%) in 27 cases with no transition metal, which passed, and by 20 (24%) in 14 with one, which missed. Its 16 rates of abstraction are off threefold on average, which passed. Its 12 other rates are off twentyfold, and their changes between like cases by 106%, which missed. The worst are its only two of transition metals: Ti(NMe2)4 with NH3 is ten million times too slow, for no known reason, and Fe(CO)4 with H2, which changes spin, 20,000 times too fast. Its 20 activation energies are off by 7 kJ/mol (42%), which missed. In that order CCSD(T), which lacks that Ti case, is off by 6%, 16%, elevenfold, eightfold and 21%. Four more cases have no calculated rate. Nearly all the rates are of silanes and germanes, and none is of Mo, W, Ru, Rh or Ir, nor of an exchange between centres, a silylation, an addition to an oxo or a transfer of O.", "In 47 random cases with a rate, most of them small, a separate search from other random starts gave one over ten times higher in 1 (2%), by 300,000 times, and over ten times lower in 2.", "DFT refines only the potential's lowest saddle for a stage, unless that fails. "], "molecules": {"IrCl(CO)3": {"spin": "singlet", "reacting_bonds": ["Ir–Cl 2.33 Å, order 0.75"], "charges_e": ["Ir -0.00"], "dipole_D": 2.78, "symmetry_number": 2}, "SiH3": {"spin": "doublet", "dipole_D": 0.01, "symmetry_number": 3}, "Ir(CO)3": {"spin": "doublet", "charges_e": ["Ir -0.07"], "dipole_D": 0.44, "symmetry_number": 2}, "SiH3Cl": {"spin": "singlet", "reacting_bonds": ["Si–Cl 2.05 Å, order 1.13"], "charges_e": ["Si +0.34"], "dipole_D": 1.34, "symmetry_number": 3}}, "reaction_enthalpy_at_298_K_kJ_mol": {"ωB97M-V": -70.5, "PW6B95-D3(BJ)": -71.5, "PBE0-D3(BJ)": -67.3, "r²SCAN-D4": -66.3, "CCSD(T)": -61.3, "range": "10.2 kJ/mol, 15% of their mean size", "signs": "agree"}, "of_which_zero_point_kJ_mol": 6.2, "reaction_entropy_at_298_K_J_mol_K": 8.4, "ωB97M-V_reaction_free_energy_at_1_bar_kJ_mol": {"100 °C": -73.9, "200 °C": -75.0, "300 °C": -76.1, "400 °C": -77.1}, "paths": [{"whole_spin": "doublet", "tries": 264, "path": "The lowest found. A lower one may exist.", "stages": [{"saddle_between": "the reactants' complex and the products' complex, by descents in DFT", "imaginary_mode_cm-1": "150i", "enthalpy_over_the_free_reactants_at_298_K_kJ_mol": {"ωB97M-V": -60.5, "PW6B95-D3(BJ)": -65.6, "PBE0-D3(BJ)": -68.1, "r²SCAN-D4": -68.5, "CCSD(T)": -47.8, "range": "20.7 kJ/mol, 33% of their mean size", "signs": "agree"}, "of_which_zero_point_kJ_mol": 8.7, "entropy_at_298_K_J_mol_K": -159.0, "parting": ["Ir–Cl 2.45 Å, order 0.37"], "forming": ["Si–Cl 2.23 Å, order 0.81"], "other_bonds_between_the_two": ["Ir–Si 2.64 Å, order 0.47"], "charge_on_the_first_reactants_atoms_e": -0.03, "spin_on_them": 0.9, "structure_Å": "Ir 0.00 0.00 0.00; C -1.50 -0.15 -1.24; O -2.29 -0.27 -2.05; C 0.80 1.39 -0.95; O 1.26 2.27 -1.51; C 0.96 0.40 1.65; O 1.62 0.62 2.56; Cl -0.28 -2.34 0.68; Si 1.39 -2.10 -0.78; H 1.68 -3.56 -0.73; H 2.64 -1.47 -0.31; H 1.02 -1.84 -2.19"}], "lowest_complexes_found": [{"what": "the reactants' complex", "enthalpy_over_the_free_reactants_at_298_K_kJ_mol": {"ωB97M-V": -151.1, "PW6B95-D3(BJ)": -144.2, "PBE0-D3(BJ)": -151.2, "r²SCAN-D4": -149.7, "range": "7.0 kJ/mol, 5% of their mean size", "signs": "agree"}, "entropy_at_298_K_J_mol_K": -152.9, "parting": ["Ir–Cl 2.34 Å, order 0.74"], "forming": ["Si–Cl 3.30 Å, order 0.06"], "other_bonds_between_the_two": ["Ir–Si 2.40 Å, order 0.76"], "charge_on_the_first_reactants_atoms_e": 0.04, "spin_on_them": 0.83}]}], "rates": {"°C": [100, 200, 300, 400], "log10_rate_constant_cm3_per_molecule_and_s": {"ωB97M-V": [-9.4, -9.3, -9.5, -9.9], "PW6B95-D3(BJ)": [-9.4, -9.3, -9.4, -9.6], "PBE0-D3(BJ)": [-9.4, -9.3, -9.3, -9.5], "r²SCAN-D4": [-9.4, -9.3, -9.3, -9.5], "CCSD(T)": [-9.4, -9.7, -10.2, -10.8], "range": [0.0, 0.4, 0.9, 1.3]}, "ωB97M-V_log10_chance_per_collision": [0.0, 0.0, -0.2, -0.6], "ωB97M-V_limited_at_300_°C_by": "the reactants' meeting, so this is only a ceiling, and the need to line up can make the real rate far lower", "ωB97M-V_tunnelling_factor_at_the_highest_saddle": [1.0, 1.0, 1.0, 1.0]}, "doubts": ["An open 5d shell has strong spin–orbit coupling, which is left out, and can move these energies by tens of kJ/mol.", "Some of these results are doubtful; see the notes after them."], "notes_on_the_results": {"doubts": ["Its highest saddle lies below the free reactants in electronic energy, where transition-state theory overstates the rate. No barrier was sought on the way into the complex before it."]}, "run_times": ["search over shapes, conformers and spins, with the learned potential OrbMol-v2, 4 runs (4 to 8 atoms): 12 to 31 s each on 4 vCPUs (AMD EPYC, Intel Xeon).", "ωB97X-D3(BJ) relaxations and vibrations, and single points in four functionals, in PySCF, 2 runs (7 to 8 atoms): 738 to 3,676 s each on 16 vCPUs (AMD EPYC, Intel Xeon).", "ωB97X-D3(BJ) relaxations and vibrations, and single points in four functionals, in PySCF, 2 runs (4 to 5 atoms): 22 to 37 s each on 4 vCPUs (AMD EPYC).", "search for a reaction's path, with the learned potential OrbMol-v2, 2 runs (12 atoms): 221 to 592 s each on 16 vCPUs (AMD EPYC, Intel Xeon).", "ωB97X-D3(BJ) saddle search and vibrations, and single points in four functionals, in PySCF (12 atoms): 6,178 s on 8 vCPUs (AMD EPYC).", "ωB97X-D3(BJ) relaxation of a complex, its vibrations, and single points in four functionals, in PySCF (12 atoms): 1,721 s on 8 vCPUs (AMD EPYC).", "CCSD(T) in a triple-zeta basis, and MP2 in that and a quadruple-zeta one, in PySCF (12 atoms): 22,856 s on 32 vCPUs (AMD EPYC).", "CCSD(T) in a triple-zeta basis, and MP2 in that and a quadruple-zeta one, in PySCF, 2 runs (7 to 8 atoms): 1,254 to 3,287 s each on 16 vCPUs (AMD EPYC).", "CCSD(T) in a triple-zeta basis, and MP2 in that and a quadruple-zeta one, in PySCF, 2 runs (4 to 5 atoms): 16 to 24 s each on 4 vCPUs (AMD EPYC)."]}